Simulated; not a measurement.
{"material": "C2/m Gd₃BiO₃(20-1) on I4/mcm BaTe₂(101)", "family": "junctions of semiconductors and insulators", "design": {"substrate": "BaTe2", "film": "Gd3BiO3", "fit": 1}, "method": "One abrupt interface between two stoichiometric slabs in vacuum, at 0 K, with the film strained to the substrate. Indices are on the axes of each space group's standard setting. Each crystal was relaxed beforehand in r²SCAN+rVV10 in VASP. The learned potential PET-MAD ranked its faces and endings, and with D3 chose the arrangement, and but for magnetic metals and some other magnets set the film's thinning and inner displacements and each slab's far face, which DFT holds as they are. r²SCAN+rVV10 in our DFT code (PAW, 480 eV, dipole correction) relaxed up to 6 Å on each side of the interface, and the same atoms of each slab alone, for up to three pairs of endings. The values are those of the pair with the highest work of separation less the cost of its two cuts, which is the potential's less what the bare slabs gain in DFT. Band edges are those of the unstrained bulk crystals in HSE06, plus any spin–orbit shift from r²SCAN in VASP, lined up by the atoms' potentials in each slab's middle, and followed to the interface along any field there.", "check_against_measurements": {"summary": "The valence offsets were compared with published measurements on 103 pairs, whatever face was measured, and the conduction offsets on 40, many of them derived from measured gaps. They were 0.91 and 0.93 eV off (root mean square). Half of the valence offsets were within 0.38 eV, but 19 missed by over 1 eV, and the worst by 3.9 eV. Sorted afterwards, those with a face that is said to be made neutral by a partly filled plane, or with a warning of a field, did no better than predicting no change, and those with a gap of over 6 eV were about 1.2 eV off. The work and the dipole are unchecked. About a fifth of the library was added after this comparison: most of its magnets, ordered alloys and semimetals, every crystal of over 24 atoms, and those with Pr, Nd or a noble gas.", "properties": {"valence offset": {"bar": "missed, with a mean error in a change of 0.92 eV, against a bar of 0.35 and 1.76 for predicting no change", "least_change_taken_as_resolved": "0.95 eV"}, "conduction offset": {"bar": "missed, with a mean error in a change of 0.70 eV, against a bar of 0.35 and 1.42 for predicting no change", "least_change_taken_as_resolved": "0.95 eV"}}}, "known_limit": "Where our DFT code holds a lanthanide's 4f shell in the core, it uses pslibrary's PAW files with an added f projector. That projector was set by agreement with VASP, so a repeat in VASP isn't wholly independent.", "warnings": ["Spin–orbit coupling may close or invert Gd₃BiO₃'s gap, which these edges don't allow for, so they may be out by a few tenths of an eV.", "The 4f electrons of Gd are held in the core, as for a trivalent atom, by pslibrary's PAW files with an added f projector that was set by agreement with VASP.", "Nothing tests how far the two crystals would react in time, or whether this interface could be grown. Other faces, endings or oxygen contents can give very different values."], "caution": "Some of these results are doubtful; see the notes after them.", "substrate": {"formula": "BaTe2", "space_group": "I4/mcm", "lattice_lengths_A": [7.206, 7.206, 8.941], "face": "(101)", "cells_in_the_ending": 1, "outer_planes_before_relaxing": "Te, Ba at 0.6 Å, Te at 1.3 Å, Te at 2.8 Å", "on_the_relaxed_bare_face": "each element's outermost atom lies at a depth of 0.0 Å for Te and 0.6 Å for Ba", "hse06_gap_eV": 1.08, "r2scan_rvv10_gap_without_spin_orbit_coupling_eV": 0.75, "spin_orbit_coupling_included": true, "bare_ionisation_energy_eV": 4.39, "bare_electron_affinity_eV": 3.31}, "film": {"formula": "Gd3BiO3", "space_group": "C2/m", "lattice_lengths_A": [13.196, 3.935, 11.794], "face": "(20-1)", "cells_in_the_ending": 1, "outer_planes_before_relaxing": "Bi, Gd at 0.6 Å, O at 0.9 Å, Gd at 1.6 Å", "on_the_relaxed_bare_face": "each element's outermost atom lies at a depth of 0.0 Å for Bi, 1.0 Å for Gd and 2.0 Å for O", "note": "The lattice lengths are the unstrained crystal's, and the bare levels the strained film's.", "hse06_gap_eV": 0.62, "r2scan_rvv10_gap_without_spin_orbit_coupling_eV": 0.48, "spin_orbit_coupling_included": true, "bare_ionisation_energy_eV": 4.05, "bare_electron_affinity_eV": 3.43}, "fit": "3 cells of Gd₃BiO₃(20-1) on 3 of BaTe₂(101), with [010] along [10-1], in 124.1 Å² and 240 atoms; the film is strained by +3.9% and −2.7% in the plane and +0.3% along its normal", "values": {"valence_offset_eV": 0.57, "conduction_offset_eV": 0.12, "work_of_separation_J_per_m2": 1.61, "shortest_distance_across_A": 2.89, "interface_dipole_eV": 0.24, "alignment": "between types I and II, as the two conduction edges are nearly level"}, "standard_errors": {"valence_offset_eV": 0.06, "conduction_offset_eV": 0.06, "interface_dipole_eV": 0.06}, "definitions": {"valence_offset_eV": "The film's valence edge less the substrate's.", "conduction_offset_eV": "The film's conduction edge less the substrate's.", "work_of_separation_J_per_m2": "The energy to part the interface into two relaxed slabs, with the film still strained.", "shortest_distance_across_A": "The shortest distance between an atom of the substrate and one of the film.", "interface_dipole_eV": "How far joining raises the film's levels against the substrate's, from where a common vacuum level puts them.", "standard_errors": "Rough allowances for tied endings, a field in a slab, charge in r²SCAN's bands or a semimetal's gap on the k-mesh. They aren't statistical, and leave out the method's own error."}, "search": ["the learned potential PET-MAD, with D3's dispersion, relaxed 32 placings, and has a work of separation of 1.67 J/m² for this one", "BaTe₂ ends, before relaxing and in one cell of its face, in Te, Ba at 0.6 Å, Te at 1.3 Å, Te at 2.8 Å", "Gd₃BiO₃ ends, before relaxing and in one cell of its face, in Bi, Gd at 0.6 Å, O at 0.9 Å, Gd at 1.6 Å", "the potential has no spin, and was given Y in place of Gd"], "other_endings": [], "bonding": "shortest distance across 2.89 Å (Bi–Te, the film's atom first); contacts within 1.17 times their covalent radii and 0.7 Å of both atoms' shortest: Bi–Te 1.6 per nm² at 2.89–3.20 Å, Gd–Te 11.3 per nm² at 2.93–3.51 Å, Bi–Ba 3.2 per nm² at 3.38–4.15 Å", "structure": {"cell_A": [[-9.727, 6.104, 0.0], [-0.882, -12.208, 0.0], [0.0, 0.0, 64.0]], "symbols": "Te Ba Te Te Ba Te Te Ba Te Te Ba Te Te Ba Te Te Ba Te Te Ba Te Te Ba Te Te Ba Te Te Ba Te Te Ba Te Te Ba Te Te Ba Te Te Ba Te Te Ba Te Te Ba Te Te Ba Te Te Ba Te Te Ba Te Te Ba Te Te Ba Te Te Ba Te Te Ba Te Te Ba Te Bi Gd O Gd Gd O O O O Gd Gd O Gd Bi Bi Gd O Gd Gd O O O O Gd Gd O Gd Bi Bi Gd O Gd Gd O O O O Gd Gd O Gd Bi Bi Gd O Gd Gd O O O O Gd Gd O Gd Bi Bi Gd O Gd Gd O O O O Gd Gd O Gd Bi Bi Gd O Gd Gd O O O O Gd Gd O Gd Bi Bi Gd O Gd Gd O O O O Gd Gd O Gd Bi Bi Gd O Gd Gd O O O O Gd Gd O Gd Bi Bi Gd O Gd Gd O O O O Gd Gd O Gd Bi Bi Gd O Gd Gd O O O O Gd Gd O Gd Bi Bi Gd O Gd Gd O O O O Gd Gd O Gd Bi Bi Gd O Gd Gd O O O O Gd Gd O Gd Bi", "substrate_atoms": 72, "positions_from_the_learned_potential_A": [[-3.51, -6.35, 7.64], [-9.22, 2.07, 8.37], [-2.07, -1.56, 8.79], [-4.05, -2.8, 10.64], [-6.46, -0.18, 11.11], [-9.86, 0.81, 11.75], [-9.88, 3.11, 13.34], [-3.54, -2.03, 13.98], [-2.93, -5.5, 14.61], [-1.2, -0.41, 16.15], [-0.59, -3.88, 16.78], [-3.98, -2.92, 17.42], [-3.98, -0.59, 18.95], [-7.37, 0.37, 19.59], [-9.71, 3.01, 20.22], [-2.08, -4.11, 21.76], [-4.42, -1.48, 22.39], [-1.03, -0.52, 23.03], [-7.76, 1.9, 24.49], [-1.47, -3.59, 25.22], [-4.01, -0.69, 26.66], [-5.46, -1.94, 28.76], [-7.84, 0.52, 27.62], [-3.26, -5.11, 30.22], [-6.46, -0.25, 7.64], [-3.32, -10.14, 8.37], [-5.9, -7.66, 8.79], [-7.0, 3.31, 10.64], [-10.29, -6.29, 11.11], [-3.09, 0.81, 11.75], [-3.98, -9.1, 13.34], [-6.49, 4.07, 13.98], [-5.88, 0.6, 14.61], [-5.03, -6.52, 16.15], [-3.54, 2.22, 16.78], [-6.93, 3.18, 17.42], [-7.81, -6.69, 18.95], [-0.59, 0.37, 19.59], [-3.81, -9.2, 20.22], [-5.03, 1.99, 21.76], [-8.25, -7.58, 22.39], [-4.86, -6.62, 23.03], [-1.99, -10.42, 24.6], [-5.31, -9.36, 25.22], [-8.05, -6.91, 25.84], [-0.47, -3.3, 28.53], [-0.38, -0.09, 27.52], [-5.59, 1.97, 30.2], [-9.4, 5.86, 7.64], [-6.27, -4.03, 8.37], [-8.85, -1.56, 8.79], [-1.11, -8.9, 10.64], [-3.51, -6.29, 11.11], [-6.92, -5.29, 11.75], [-6.93, -2.99, 13.34], [-0.59, -8.14, 13.98], [-9.71, -5.5, 14.61], [-7.98, -0.41, 16.15], [-7.37, -3.88, 16.78], [-1.03, -9.02, 17.42], [-1.03, -6.69, 18.95], [-4.42, -5.73, 19.59], [-6.76, -3.1, 20.22], [-8.86, -4.11, 21.76], [-1.47, -7.58, 22.39], [-7.81, -0.52, 23.03], [-4.84, -4.26, 24.56], [-8.28, -3.47, 24.98], [-0.77, -7.01, 25.79], [-3.03, -7.86, 27.42], [-5.62, -5.48, 27.77], [-9.41, -1.27, 30.17], [-1.07, -9.13, 56.36], [-8.8, 0.16, 55.23], [-7.38, -1.18, 54.27], [-9.73, 5.88, 54.52], [-8.66, -3.22, 53.85], [-1.36, -2.38, 53.99], [-1.85, 0.44, 53.52], [-9.77, -4.98, 53.03], [-10.21, -2.08, 52.66], [-3.02, -1.42, 52.81], [-1.78, -10.26, 51.95], [-7.19, -0.87, 51.2], [-9.46, -0.9, 50.99], [-0.56, -1.12, 50.35], [-9.07, -3.87, 49.65], [-6.66, -0.02, 49.02], [-8.92, 0.0, 48.76], [-2.24, -10.99, 48.02], [-9.94, -1.62, 47.4], [-2.77, -1.04, 47.13], [-10.5, -6.14, 46.88], [-1.3, -9.5, 46.54], [-8.15, -2.4, 46.28], [-0.99, -1.82, 46.01], [-9.56, -4.66, 45.4], [-8.49, 0.64, 44.65], [-7.51, -1.38, 44.4], [-1.85, 0.43, 43.76], [-0.63, -8.42, 43.07], [-1.46, -2.54, 42.43], [-6.96, -0.48, 42.18], [-10.01, -5.37, 41.43], [-7.98, -2.1, 40.81], [-0.81, -1.53, 40.54], [-2.06, -10.69, 40.29], [-9.07, -3.89, 39.95], [-9.44, -0.85, 39.69], [-2.27, -0.27, 39.42], [-1.12, -9.21, 38.82], [-6.54, 0.15, 38.06], [-8.8, 0.17, 37.81], [-10.5, -6.16, 37.17], [-8.4, -2.8, 36.48], [-2.75, -0.99, 35.88], [-8.24, 1.04, 35.67], [-1.68, -9.98, 34.76], [-9.2, -0.45, 34.1], [-2.11, 0.14, 34.1], [-9.86, -5.11, 33.81], [-0.67, -8.45, 33.47], [-7.6, -1.6, 33.12], [-0.38, -0.83, 33.0], [-8.92, -3.58, 32.39], [-1.56, -2.79, 32.47], [-6.84, -0.3, 31.56], [-1.98, -11.05, 30.64], [-7.56, -5.06, 56.36], [-5.56, -1.88, 55.23], [-4.14, -3.21, 54.27], [-6.49, 3.85, 54.52], [-5.42, -5.26, 53.85], [-7.84, 1.68, 53.99], [-8.33, 4.51, 53.52], [-6.52, -7.01, 53.03], [-6.96, -4.11, 52.66], [-9.5, 2.64, 52.81], [-8.26, -6.19, 51.95], [-3.95, -2.91, 51.2], [-6.22, -2.93, 50.99], [-7.05, 2.95, 50.35], [-5.83, -5.9, 49.65], [-3.42, -2.05, 49.02], [-5.67, -2.03, 48.76], [-8.73, -6.92, 48.02], [-6.69, -3.65, 47.4], [-9.25, 3.03, 47.13], [-7.26, -8.17, 46.88], [-7.79, -5.44, 46.54], [-4.91, -4.43, 46.28], [-7.47, 2.25, 46.01], [-6.32, -6.69, 45.4], [-5.25, -1.4, 44.65], [-4.27, -3.42, 44.4], [-8.33, 4.5, 43.76], [-7.11, -4.35, 43.07], [-7.95, 1.53, 42.43], [-3.72, -2.52, 42.18], [-6.77, -7.4, 41.43], [-4.74, -4.14, 40.81], [-7.3, 2.54, 40.54], [-8.55, -6.62, 40.29], [-5.83, -5.92, 39.95], [-6.2, -2.88, 39.69], [-8.76, 3.8, 39.42], [-7.61, -5.14, 38.82], [-3.3, -1.88, 38.06], [-5.55, -1.87, 37.81], [-7.26, -8.19, 37.17], [-5.16, -4.84, 36.48], [-9.21, 3.07, 35.86], [-5.0, -0.98, 35.68], [-8.07, -5.95, 34.74], [-5.9, -2.5, 34.13], [-8.47, 4.16, 34.09], [-6.59, -7.18, 33.59], [-7.11, -4.35, 33.42], [-4.37, -3.57, 33.0], [-6.9, 3.26, 32.78], [-5.58, -5.57, 32.36], [-8.16, 1.29, 32.54], [-3.46, -2.28, 31.42], [-8.8, -6.38, 30.56], [-4.31, -7.1, 56.36], [-2.31, -3.91, 55.23], [-0.9, -5.25, 54.27], [-3.25, 1.81, 54.52], [-2.18, -7.29, 53.85], [-4.6, -0.35, 53.99], [-5.09, 2.47, 53.52], [-3.28, -9.05, 53.03], [-3.72, -6.15, 52.66], [-6.26, 0.61, 52.81], [-5.02, -8.22, 51.95], [-0.71, -4.94, 51.2], [-2.98, -4.96, 50.99], [-3.8, 0.92, 50.35], [-2.58, -7.94, 49.65], [-9.9, 2.02, 49.02], [-2.43, -4.07, 48.76], [-5.48, -8.95, 48.02], [-3.45, -5.69, 47.4], [-6.01, 0.99, 47.13], [-4.02, -10.21, 46.88], [-4.54, -7.47, 46.54], [-1.67, -6.47, 46.28], [-4.23, 0.21, 46.01], [-3.08, -8.73, 45.4], [-2.01, -3.43, 44.65], [-1.02, -5.45, 44.4], [-5.09, 2.47, 43.76], [-3.87, -6.39, 43.07], [-4.71, -0.5, 42.43], [-0.48, -4.55, 42.18], [-3.53, -9.44, 41.43], [-1.5, -6.17, 40.81], [-4.06, 0.51, 40.54], [-5.3, -8.66, 40.29], [-2.59, -7.96, 39.95], [-2.96, -4.92, 39.69], [-5.52, 1.76, 39.42], [-4.36, -7.18, 38.82], [-9.78, 2.19, 38.06], [-2.31, -3.9, 37.81], [-4.02, -10.23, 37.17], [-1.92, -6.87, 36.48], [-5.98, 1.06, 35.82], [-1.75, -3.02, 35.65], [-4.87, -8.0, 34.71], [-2.69, -4.51, 34.06], [-5.29, 2.16, 33.99], [-3.4, -9.19, 33.59], [-3.87, -6.41, 33.47], [-1.16, -5.67, 33.04], [-3.61, 1.19, 32.79], [-2.35, -7.58, 32.3], [-4.82, -0.83, 32.49], [-0.36, -4.44, 31.38], [-4.68, -7.91, 30.07]], "relaxed_positions_A": [[-3.51, -6.35, 7.64], [-9.22, 2.07, 8.37], [-2.07, -1.56, 8.79], [-4.05, -2.8, 10.64], [-6.46, -0.18, 11.11], [-9.86, 0.81, 11.75], [-9.88, 3.11, 13.34], [-3.54, -2.03, 13.98], [-2.93, -5.5, 14.61], [-1.2, -0.41, 16.15], [-0.59, -3.88, 16.78], [-3.98, -2.92, 17.42], [-3.98, -0.59, 18.95], [-7.37, 0.37, 19.59], [-9.71, 3.01, 20.22], [-2.08, -4.11, 21.76], [-4.42, -1.48, 22.39], [-1.03, -0.52, 23.03], [-7.82, 1.92, 24.47], [-1.5, -3.5, 25.23], [-4.04, -0.75, 26.56], [-5.6, -2.03, 28.67], [-7.92, 0.54, 27.59], [-3.26, -5.21, 30.2], [-6.46, -0.25, 7.64], [-3.32, -10.14, 8.37], [-5.9, -7.66, 8.79], [-7.0, 3.31, 10.64], [-10.29, -6.29, 11.11], [-3.09, 0.81, 11.75], [-3.98, -9.1, 13.34], [-6.49, 4.07, 13.98], [-5.88, 0.6, 14.61], [-5.03, -6.52, 16.15], [-3.54, 2.22, 16.78], [-6.93, 3.18, 17.42], [-7.81, -6.69, 18.95], [-0.59, 0.37, 19.59], [-3.81, -9.2, 20.22], [-5.03, 1.99, 21.76], [-8.25, -7.58, 22.39], [-4.86, -6.62, 23.03], [-2.03, -10.4, 24.58], [-5.34, -9.4, 25.23], [-8.1, -6.94, 25.87], [-0.51, -3.2, 28.56], [-0.47, -0.0, 27.5], [-5.6, 1.84, 29.99], [-9.4, 5.86, 7.64], [-6.27, -4.03, 8.37], [-8.85, -1.56, 8.79], [-1.11, -8.9, 10.64], [-3.51, -6.29, 11.11], [-6.92, -5.29, 11.75], [-6.93, -2.99, 13.34], [-0.59, -8.14, 13.98], [-9.71, -5.5, 14.61], [-7.98, -0.41, 16.15], [-7.37, -3.88, 16.78], [-1.03, -9.02, 17.42], [-1.03, -6.69, 18.95], [-4.42, -5.73, 19.59], [-6.76, -3.1, 20.22], [-8.86, -4.11, 21.76], [-1.47, -7.58, 22.39], [-7.81, -0.52, 23.03], [-4.86, -4.26, 24.56], [-8.3, -3.47, 25.02], [-0.84, -6.95, 25.75], [-2.96, -7.95, 27.38], [-5.59, -5.56, 27.75], [-9.45, -1.29, 30.11], [-1.04, -9.12, 56.38], [-8.77, 0.17, 55.25], [-7.35, -1.17, 54.29], [-9.7, 5.89, 54.54], [-8.63, -3.21, 53.87], [-1.33, -2.38, 54.01], [-1.82, 0.45, 53.54], [-9.74, -4.97, 53.05], [-10.17, -2.07, 52.68], [-2.98, -1.42, 52.83], [-1.75, -10.25, 51.97], [-7.16, -0.86, 51.22], [-9.43, -0.89, 51.01], [-0.53, -1.11, 50.37], [-9.04, -3.86, 49.67], [-6.63, -0.01, 49.04], [-8.88, 0.01, 48.78], [-2.21, -10.98, 48.04], [-9.9, -1.61, 47.42], [-2.74, -1.04, 47.15], [-10.47, -6.13, 46.9], [-1.27, -9.5, 46.56], [-8.12, -2.39, 46.3], [-0.95, -1.81, 46.03], [-9.53, -4.65, 45.42], [-8.46, 0.64, 44.67], [-7.48, -1.37, 44.42], [-1.82, 0.44, 43.78], [-0.6, -8.41, 43.08], [-1.43, -2.53, 42.45], [-6.93, -0.48, 42.2], [-9.98, -5.36, 41.45], [-7.95, -2.09, 40.83], [-0.78, -1.52, 40.56], [-2.03, -10.69, 40.31], [-9.04, -3.88, 39.97], [-9.41, -0.84, 39.71], [-2.24, -0.26, 39.44], [-1.09, -9.2, 38.83], [-6.51, 0.16, 38.08], [-8.76, 0.18, 37.83], [-10.47, -6.15, 37.19], [-8.37, -2.8, 36.5], [-2.7, -0.95, 35.87], [-8.2, 1.05, 35.68], [-1.65, -10.0, 34.8], [-9.15, -0.44, 34.11], [-2.07, 0.15, 34.03], [-9.83, -5.13, 33.8], [-0.64, -8.44, 33.51], [-7.59, -1.64, 33.09], [-0.34, -0.81, 32.91], [-8.89, -3.58, 32.39], [-1.56, -2.82, 32.44], [-6.83, -0.35, 31.49], [-1.91, -10.95, 30.59], [-7.52, -5.06, 56.38], [-5.52, -1.87, 55.25], [-4.11, -3.2, 54.29], [-6.46, 3.86, 54.54], [-5.39, -5.25, 53.87], [-7.81, 1.69, 54.01], [-8.3, 4.52, 53.54], [-6.49, -7.01, 53.05], [-6.93, -4.11, 52.68], [-9.47, 2.65, 52.83], [-8.23, -6.18, 51.97], [-3.92, -2.9, 51.22], [-6.19, -2.92, 51.01], [-7.01, 2.96, 50.37], [-5.79, -5.9, 49.67], [-3.39, -2.05, 49.04], [-5.64, -2.03, 48.78], [-8.7, -6.91, 48.04], [-6.66, -3.64, 47.42], [-9.22, 3.03, 47.15], [-7.23, -8.17, 46.9], [-7.76, -5.43, 46.56], [-4.88, -4.43, 46.3], [-7.44, 2.26, 46.03], [-6.29, -6.68, 45.42], [-5.22, -1.39, 44.67], [-4.23, -3.41, 44.42], [-8.3, 4.51, 43.78], [-7.08, -4.35, 43.08], [-7.92, 1.54, 42.45], [-3.69, -2.51, 42.2], [-6.74, -7.4, 41.45], [-4.71, -4.13, 40.83], [-7.27, 2.55, 40.56], [-8.51, -6.62, 40.31], [-5.8, -5.91, 39.97], [-6.17, -2.88, 39.71], [-8.73, 3.81, 39.44], [-7.57, -5.13, 38.83], [-3.26, -1.88, 38.08], [-5.52, -1.86, 37.83], [-7.23, -8.19, 37.19], [-5.13, -4.83, 36.5], [-9.16, 3.1, 35.85], [-4.97, -0.96, 35.68], [-8.05, -5.96, 34.81], [-5.86, -2.48, 34.14], [-8.43, 4.16, 34.02], [-6.57, -7.18, 33.67], [-7.08, -4.36, 33.47], [-4.36, -3.58, 32.96], [-6.79, 3.28, 32.69], [-5.58, -5.59, 32.38], [-8.12, 1.24, 32.53], [-3.45, -2.32, 31.35], [-8.65, -6.34, 30.45], [-4.28, -7.09, 56.38], [-2.28, -3.9, 55.25], [-0.86, -5.24, 54.29], [-3.22, 1.82, 54.54], [-2.15, -7.28, 53.87], [-4.57, -0.34, 54.01], [-5.06, 2.48, 53.54], [-3.25, -9.04, 53.05], [-3.69, -6.14, 52.68], [-6.23, 0.62, 52.83], [-4.99, -8.21, 51.97], [-0.67, -4.93, 51.22], [-2.95, -4.96, 51.01], [-3.77, 0.92, 50.37], [-2.55, -7.93, 49.67], [-9.87, 2.02, 49.04], [-2.4, -4.06, 48.78], [-5.45, -8.95, 48.04], [-3.42, -5.68, 47.42], [-5.98, 1.0, 47.15], [-3.99, -10.2, 46.9], [-4.51, -7.46, 46.56], [-1.64, -6.46, 46.3], [-4.2, 0.22, 46.03], [-3.05, -8.72, 45.42], [-1.98, -3.43, 44.67], [-0.99, -5.44, 44.42], [-5.06, 2.47, 43.78], [-3.84, -6.38, 43.08], [-4.67, -0.5, 42.45], [-0.44, -4.54, 42.2], [-3.5, -9.43, 41.45], [-1.46, -6.16, 40.83], [-4.02, 0.51, 40.56], [-5.27, -8.65, 40.31], [-2.56, -7.95, 39.97], [-2.93, -4.91, 39.71], [-5.48, 1.77, 39.44], [-4.33, -7.17, 38.83], [-9.75, 2.19, 38.08], [-2.28, -3.89, 37.83], [-3.99, -10.22, 37.19], [-1.88, -6.87, 36.5], [-5.93, 1.09, 35.82], [-1.71, -3.0, 35.64], [-4.83, -8.0, 34.79], [-2.66, -4.49, 34.06], [-5.26, 2.16, 33.95], [-3.38, -9.2, 33.62], [-3.84, -6.41, 33.51], [-1.14, -5.68, 33.02], [-3.57, 1.22, 32.68], [-2.33, -7.61, 32.29], [-4.8, -0.86, 32.46], [-0.32, -4.45, 31.35], [-4.92, -7.94, 30.21]], "largest_force_eV_per_A": 0.032}, "notes_on_the_results": {"warnings": ["The slab of BaTe₂ carries a field, by which its levels are put 0.43 eV lower at the interface than in its middle. The values are less sure for that.", "Alone, the slab of BaTe₂ has states deep in its gap, as a face that isn't fully reconstructed does. Its bare levels, the dipole and the work may therefore be far from a real surface's, and so may the line-up where the crystals hardly bond.", "Alone, the slab of Gd₃BiO₃ has states deep in its gap, as a face that isn't fully reconstructed does. Its bare levels, the dipole and the work may therefore be far from a real surface's, and so may the line-up where the crystals hardly bond.", "The joined cell has next to no gap in r²SCAN, so the offsets depend on how the states there are filled.", "The joined cell has rearranged, moving an atom of Te in BaTe₂ by 3.4 Å, and another search could end elsewhere.", "The crystals have begun to react or mix, and the values include that. These atoms have lost at least half of their shortest bonds to their own crystal, and are bonded to the other: 2 Te of BaTe₂ (from Ba to Gd), 1 Te of BaTe₂ (from Te to Gd) and 1 Te of BaTe₂ (from Ba to Bi).", "Alone, the slab of BaTe₂ has rearranged, moving an atom of Te by 1.6 Å. Its bare levels are that slab's, and the work is measured against it."]}, "run_times": ["structure search with the learned potential PET-MAD and D3 (240 atoms): 744 s on 16 vCPUs (AMD EPYC).", "r²SCAN+rVV10 potentials and edges of a bulk crystal in our DFT code (6 atoms): 13 s on 16 vCPUs (Intel Xeon).", "HSE06 band edges of a bulk crystal in our DFT code (6 atoms): 25 s on 16 vCPUs (AMD EPYC).", "r²SCAN+rVV10 potentials and edges of a bulk crystal in our DFT code (14 atoms): 13 s on 16 vCPUs (Intel Xeon).", "HSE06 band edges of a bulk crystal in our DFT code (14 atoms): 165 s on 16 vCPUs (Intel Xeon).", "r²SCAN+rVV10 relaxation of a slab in our DFT code, 2 runs (240 atoms): 4,482 to 5,360 s each on 60 vCPUs (Intel Xeon).", "r²SCAN+rVV10 single point of a slab in our DFT code (240 atoms): 812 s on 60 vCPUs (AMD EPYC).", "r²SCAN+rVV10 relaxation of a slab in our DFT code (72 atoms): 279 s on 16 vCPUs (AMD EPYC).", "r²SCAN+rVV10 single point of a slab in our DFT code (72 atoms): 70 s on 16 vCPUs (AMD EPYC).", "r²SCAN+rVV10 relaxation of a slab in our DFT code (168 atoms): 4,441 s on 16 vCPUs (AMD EPYC).", "r²SCAN+rVV10 single point of a slab in our DFT code (168 atoms): 1,088 s on 16 vCPUs (Intel Xeon)."]}